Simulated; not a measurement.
{"title": "Diffusion of Be through ZrSi₂, as an interstitial", "series": ["Be in silicides, between the sites", "Guests in ZrSi₂, between the sites"], "method": "Plane-wave PAW DFT in our DFT code, in a neutral periodic cell of the ideal crystal, of fixed size, at 0 K, with no zero-point energy or spin–orbit coupling. The learned potential PET-MAD-S 1.6 proposed starting structures, and gives none of the values. r²SCAN relaxed them with quicker settings: a 2×2×2 k-mesh, a smearing of 0.2 eV, coarser grids, larger cores for a host's late metals, and plane waves that fade out around 390 eV. r²SCAN's energies are single points at those structures, on a 5×5×5 mesh (interpolated from a coarser one) with that cutoff at 390 eV and a search for lower electronic and magnetic states, and are extrapolated from a smearing of 0.1 eV to none. PBEsol, RPBE and optB86b-vdW gave single points on the coarse mesh, with spin only where r²SCAN has moments and with those structures stretched to each one's own lattice, and take r²SCAN's correction for the mesh.", "search": "The potential found 9 forms and tried 52 paths between them. r²SCAN then made 12 relaxations, screened the saddles that could matter by single points, and made 6 climbing-image elastic bands, from bent starts. No saddle's vibrations were calculated. The search lets the guest push out a host atom that stays near, but adds no other defect to the ideal crystal. This is diffusion through the perfect lattice, while in a real film grain boundaries are often much faster.", "definitions": "The migration barrier is the highest saddle of the lowest path found on which the guest can travel without end, over the defect's lowest form. The highest saddle over the guest's own element is the solution energy plus the barrier. The guest comes from hexagonal close-packed Be. A relaxation volume is by how much the defect would swell the crystal at a fixed shape (which the bulk modulus also assumes), and directions are on the conventional cell's three axes.", "known_errors": "Interstitials' barriers in compounds haven't been checked against measurements. In tests, a final mesh 1.6 times as dense moved 9 barriers by 0.01 eV on average (0.4% of their size, and 0.03 eV at most), and 21 vacancies' formation energies by 0.03 eV on average (1.4% of their size, and 0.13 eV at most). Cells of twice the size moved 14 barriers by 0.09 eV on average (3.0% of their size, and 0.39 eV at most), and 12 vacancies' formation energies by 0.07 eV on average (2.3% of their size, and 0.29 eV at most). VASP in our DFT code's place moved 7 barriers by 0.01 eV on average (0.3% of their size, and 0.02 eV at most), and 4 vacancies' formation energies by 0.01 eV on average (0.3% of their size, and 0.02 eV at most). The search can miss a lower path or form. Of 53 routes that a test searched again, twice as hard and with other potentials, 4 ended with a saddle or a resting form over 0.1 eV lower, and 2 with one that much higher, by up to 23% of the barrier. ", "host": {"name": "ZrSi₂", "structure": "ZrSi₂ type (C49)", "space_group": "Cmcm (63)", "r²SCAN lattice constants, Å": [3.688, 14.868, 3.666], "r²SCAN bulk modulus, GPa": 133, "supercell": "120 sites, at least 13.93 Å from their images", "formation energy, eV per atom": {"r²SCAN": -0.66, "PBEsol": -0.76, "RPBE": -0.63, "optB86b-vdW": -0.67}, "r²SCAN mean Bader charges, e": {"Zr": 1.44, "Si": -0.72}, "r²SCAN chemical potentials, in eV from the pure elements'": {"Zr-rich (where Si vacancies cost nothing)": {"Zr": -0.4, "Si": -0.79}, "Si-rich": {"Zr": -1.99, "Si": 0.0}}}, "values": {"migration barrier, eV": {"r²SCAN": 2.24, "PBEsol": 2.23, "RPBE": 2.12, "optB86b-vdW": 2.23}, "solution energy, eV": {"r²SCAN": 0.9, "PBEsol": 0.91, "RPBE": 0.88, "optB86b-vdW": 0.93}, "highest saddle over the guest's own element, eV": {"r²SCAN": 3.14, "PBEsol": 3.14, "RPBE": 3.0, "optB86b-vdW": 3.15}, "directions": "That barrier is for travel within the (0 1 0) plane or any equivalent.", "migration barrier in all three dimensions (an upper bound), eV": {"r²SCAN": 3.59, "PBEsol": 3.52, "RPBE": 3.36, "optB86b-vdW": 3.33}, "agreement": "r²SCAN, PBEsol, RPBE and optB86b-vdW put the migration barrier from 2.12 to 2.24 eV, a spread of 5% of r²SCAN's value."}, "rates": {"about": "Each is log₁₀ of a rate in s⁻¹, as ν exp(−E/kT) with that functional's energy. ν is 8.8 THz, the frequency in a sine-shaped well of the limiting hop's r²SCAN height, length and mass. That leaves out the entropy and the number of equivalent hops, which can add two or more decades, and an error of 0.1 eV is 0.75 decades at 400 °C.", "one interstitial's passages over the highest saddle": {"100 °C": {"r²SCAN": -17.3, "PBEsol": -17.2, "RPBE": -15.7, "optB86b-vdW": -17.1}, "400 °C": {"r²SCAN": -3.8, "PBEsol": -3.8, "RPBE": -2.9, "optB86b-vdW": -3.7}, "800 °C": {"r²SCAN": 2.4, "PBEsol": 2.5, "RPBE": 3.0, "optB86b-vdW": 2.5}}}, "the lowest form, in r²SCAN": {"form": "The guest lies off the sites, 2.0 Å from the nearest.", "guest's nearest atoms' distances, Å": {"Si": [2.2, 2.23, 2.23, 2.24, 2.24], "Zr": [2.83, 2.83, 2.83, 2.83]}, "guest's Bader charge, e": 1.47, "guest's Bader volume, Å³": 2.3, "guest's moment, μB": 0.0, "relaxation volume, Å³": 6.7, "atoms around the guest (x y z from it, Å)": "Si 0.00 -2.20 0.00; Si 0.00 0.99 -2.00; Si 0.00 0.99 2.00; Si 2.00 1.00 0.00; Si -2.00 1.00 0.00; Zr 1.82 -1.18 1.82; Zr -1.82 -1.18 1.82; Zr 1.82 -1.18 -1.82; Zr -1.83 -1.18 -1.82; Zr 0.00 3.04 0.00"}, "the highest saddle, in r²SCAN": {"on a hop in which": "the guest moves 2.09 Å and an atom of Si moves 1.86 Å", "guest's nearest atoms' distances, Å": {"Si": [2.18, 2.23, 2.35, 2.53], "Zr": [2.63, 2.66, 2.79]}, "guest's Bader charge, e": 1.15, "guest's Bader volume, Å³": 4.6, "guest's moment, μB": 0.0, "relaxation volume, Å³": 11.6, "atoms around the guest (x y z from it, Å)": "Si 0.90 0.55 1.91; Si -1.00 1.26 -1.55; Si 1.20 0.50 -1.96; Si 0.86 -2.37 -0.05; Zr -0.95 -1.63 1.83; Zr -0.95 -1.56 -1.93; Zr 0.90 2.64 -0.07; Si 2.80 0.52 -0.02; Si -2.80 0.51 1.78"}, "path": {"about": "Energies here are r²SCAN's with the quicker settings, over form A, which is the lowest with the final ones. These hops can be repeated without end, and each round advances the guest by 3.69 Å along [1 0 0] on average.", "forms": {"A": {"energy, eV": 0.0, "form": "The guest lies off the sites, 2.0 Å from the nearest."}, "B": {"energy, eV": 1.73, "form": "The guest is on a site of Si, 0.33 Å from its centre. An atom of Si lies off the sites, 2.19 Å from the guest."}}, "hops": [{"from": "A", "to": "B", "in which": "the guest moves 2.09 Å and an atom of Si moves 1.86 Å", "top, eV": 2.21}, {"from": "B", "to": "A", "in which": "the guest moves 2.09 Å and an atom of Si moves 1.86 Å", "top, eV": 2.21}]}, "run_times": ["r²SCAN relaxation of the perfect supercell, in our DFT code (120 atoms): 83 s on 16 vCPUs (AMD EPYC).", "r²SCAN single points at the full cutoff, on the fine mesh with a search for lower electronic states, and on the coarse mesh, in our DFT code, 5 runs (120 to 121 atoms): 27 to 34 s each on one H100.", "single points in PBEsol, RPBE, optB86b-vdW, in our DFT code, 2 runs (120 to 121 atoms): 9 to 20 s each on one H100.", "relaxations of a reference crystal or molecule in each functional, in our DFT code, 8 runs (2 to 8 atoms): 5 to 55 s each on 8 vCPUs (AMD EPYC).", "a search for forms and paths with the learned potential PET-MAD-S 1.6, which only proposes structures (121 atoms): 1,114 s on 8 vCPUs (Intel Xeon).", "a stretch of the search for the lowest path, which is many r²SCAN relaxations and elastic bands, in our DFT code (121 atoms): 114 s on one H100."]}